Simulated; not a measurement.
{"material": "P4/nmm BiOF(001) on Fd-3m Ca₂Ta₂O₇(100)", "family": "junctions of semiconductors and insulators", "design": {"substrate": "Ca2Ta2O7", "film": "BiOF", "fit": 1}, "method": "One abrupt interface between two stoichiometric slabs in vacuum, at 0 K, with the film strained to the substrate. Indices are on the axes of each space group's standard setting. Each crystal was relaxed beforehand in r²SCAN+rVV10 in VASP. The learned potential PET-MAD ranked its faces and endings, and with D3 chose the arrangement, and but for magnetic metals and some other magnets set the film's thinning and inner displacements and each slab's far face, which DFT holds as they are. r²SCAN+rVV10 in our DFT code (PAW, 480 eV, dipole correction) relaxed up to 6 Å on each side of the interface, and the same atoms of each slab alone, for up to three pairs of endings. The values are those of the pair with the highest work of separation less the cost of its two cuts, which is the potential's less what the bare slabs gain in DFT. Band edges are those of the unstrained bulk crystals in HSE06, plus any spin–orbit shift, lined up by the atoms' potentials in each slab's middle, and followed to the interface along any field there. The spin–orbit shifts of BiOF are HSE06's own, on that build. They're how far the whole zone's edges move, against the mean potential, when the coupling is turned on. The spin–orbit shifts of Ca₂Ta₂O₇ are from r²SCAN in VASP.", "check_against_measurements": {"summary": "The valence offsets were compared with published measurements on 103 pairs, whatever face was measured, and the conduction offsets on 40, many of them derived from measured gaps. They were 0.91 and 0.93 eV off (root mean square). Half of the valence offsets were within 0.38 eV, but 19 missed by over 1 eV, and the worst by 3.9 eV. Sorted afterwards, those with a face that is said to be made neutral by a partly filled plane, or with a warning of a field, did no better than predicting no change, and those with a gap of over 6 eV were about 1.2 eV off. The work and the dipole are unchecked. About a fifth of the library was added after this comparison: most of its magnets, ordered alloys and semimetals, every crystal of over 24 atoms, and those with Pr, Nd or a noble gas.", "properties": {"valence offset": {"bar": "missed, with a mean error in a change of 0.92 eV, against a bar of 0.35 and 1.76 for predicting no change", "least_change_taken_as_resolved": "0.95 eV"}, "conduction offset": {"bar": "missed, with a mean error in a change of 0.70 eV, against a bar of 0.35 and 1.42 for predicting no change", "least_change_taken_as_resolved": "0.95 eV"}}}, "known_limit": "Our DFT code often warns that a k-mesh, which is shifted off Γ, lacks the crystal's symmetry. For 107 bulk crystals with that warning, the HSE06 gaps were within 0.1 eV of VASP's. Its effect on the slabs is untested.", "warnings": ["Nothing tests how far the two crystals would react in time, or whether this interface could be grown. Other faces, endings or oxygen contents can give very different values."], "caution": "Some of these results are doubtful; see the notes after them.", "substrate": {"formula": "Ca2Ta2O7", "space_group": "Fd-3m", "lattice_lengths_A": [10.412, 10.412, 10.412], "face": "(100)", "cells_in_the_ending": 1, "outer_planes_before_relaxing": "O, CaTa at 1.3 Å, O at 2.0 Å, O₄ at 2.6 Å (the cut goes through a plane of O₅, and leaves it partly filled, with O)", "on_the_relaxed_bare_face": "each element's outermost atom lies at a depth of 0.0 Å for O, 1.7 Å for Ca and 1.7 Å for Ta", "hse06_gap_eV": 3.71, "r2scan_rvv10_gap_without_spin_orbit_coupling_eV": 2.78, "spin_orbit_coupling_included": true, "bare_ionisation_energy_eV": null, "bare_electron_affinity_eV": null}, "film": {"formula": "BiOF", "space_group": "P4/nmm", "lattice_lengths_A": [3.729, 3.729, 6.179], "face": "(001)", "cells_in_the_ending": 1, "outer_planes_before_relaxing": "F, Bi at 0.8 Å, O₂ at 2.1 Å", "on_the_relaxed_bare_face": "each element's outermost atom lies at a depth of 0.0 Å for F, 0.8 Å for Bi and 2.1 Å for O", "note": "The lattice lengths are the unstrained crystal's, and the bare levels the strained film's.", "hse06_gap_eV": 4.09, "r2scan_rvv10_gap_without_spin_orbit_coupling_eV": 3.78, "spin_orbit_coupling_included": true, "bare_ionisation_energy_eV": 7.51, "bare_electron_affinity_eV": 3.42}, "fit": "4 cells of BiOF(001) on 1 of Ca₂Ta₂O₇(100), with [010] along [011], in 54.2 Å² and 149 atoms; the film is strained by −1.3% and −1.3% in the plane and +1.7% along its normal", "values": {"valence_offset_eV": -1.47, "conduction_offset_eV": -1.1, "work_of_separation_J_per_m2": null, "shortest_distance_across_A": 2.07, "interface_dipole_eV": null, "alignment": "staggered (type II), with the lower conduction edge in BiOF and the higher valence edge in Ca₂Ta₂O₇"}, "standard_errors": {}, "definitions": {"valence_offset_eV": "The film's valence edge less the substrate's.", "conduction_offset_eV": "The film's conduction edge less the substrate's.", "work_of_separation_J_per_m2": "The energy to part the interface into two relaxed slabs, with the film still strained.", "shortest_distance_across_A": "The shortest distance between an atom of the substrate and one of the film.", "interface_dipole_eV": "How far joining raises the film's levels against the substrate's, from where a common vacuum level puts them."}, "search": ["Ca₂Ta₂O₇ ends, before relaxing and in one cell of its face, in O, CaTa at 1.3 Å, O at 2.0 Å, O₄ at 2.6 Å (the cut goes through a plane of O₅, and leaves it partly filled, with O)", "BiOF ends, before relaxing and in one cell of its face, in F, Bi at 0.8 Å, O₂ at 2.1 Å"], "other_endings": [], "bonding": "shortest distance across 2.07 Å (F–Ta, the film's atom first); contacts within 1.17 times their covalent radii and 0.7 Å of both atoms' shortest: F–Ta 1.8 per nm² at 2.07 Å, F–Ca 3.7 per nm² at 2.26–2.33 Å, Bi–O 3.7 per nm² at 2.46–2.50 Å", "structure": {"cell_A": [[7.362, 0.0, 0.0], [0.0, 7.362, 0.0], [0.0, 0.0, 51.84]], "symbols": "O Ca Ta O O O O O O Ca Ca Ta Ta O O O O O O O Ca Ca Ta Ta O O O O O O O Ca Ca Ta Ta O O O O O O O Ca Ca Ta Ta O O O O O O O Ca Ca Ta Ta O O O O O O O Ca Ca Ta Ta O O O O O O Ca Ta O F Bi O O Bi F F Bi O O Bi F F Bi O O Bi F F Bi O O Bi F F Bi O O Bi F F Bi O O Bi F F Bi O O Bi F F Bi O O Bi F F Bi O O Bi F F Bi O O Bi F F Bi O O Bi F F Bi O O Bi F", "substrate_atoms": 77, "positions_from_the_learned_potential_A": [[6.2, 1.76, 6.8], [4.04, 1.67, 8.12], [7.32, 1.8, 8.22], [0.44, 3.46, 8.69], [3.7, 3.27, 9.36], [5.98, 1.49, 9.47], [1.46, 0.63, 8.75], [6.11, 5.89, 9.3], [3.76, 0.01, 9.85], [1.92, 3.75, 10.54], [5.63, 3.79, 10.39], [5.65, 7.13, 10.49], [1.98, 0.12, 10.58], [0.13, 7.34, 11.23], [0.04, 3.69, 11.83], [2.26, 1.55, 11.7], [5.16, 5.87, 11.88], [2.34, 5.91, 11.63], [5.15, 1.34, 11.93], [3.67, 3.7, 12.45], [7.35, 5.5, 13.14], [7.35, 1.84, 13.09], [3.79, 1.86, 13.09], [3.69, 5.52, 13.14], [3.68, -0.0, 13.82], [0.0, 0.0, 14.41], [5.1, 2.26, 14.41], [2.26, 5.1, 14.41], [5.1, 5.1, 14.41], [2.26, 2.26, 14.41], [-0.0, 3.68, 15.01], [5.52, -0.0, 15.72], [1.84, -0.0, 15.72], [1.84, 3.68, 15.72], [5.52, 3.68, 15.72], [3.68, 3.68, 16.42], [3.68, -0.0, 17.02], [5.94, 5.1, 17.02], [1.42, 2.26, 17.02], [5.94, 2.26, 17.02], [1.42, 5.1, 17.02], [0.0, 0.0, 17.61], [3.68, 1.84, 18.32], [3.68, 5.52, 18.32], [0.0, 5.52, 18.32], [-0.0, 1.84, 18.32], [-0.0, 3.68, 19.03], [3.68, 3.68, 19.62], [1.42, 5.94, 19.62], [5.94, 1.42, 19.62], [1.42, 1.42, 19.62], [5.94, 5.94, 19.62], [3.68, -0.0, 20.22], [1.83, 3.72, 20.91], [5.54, 3.72, 20.9], [5.53, 7.34, 20.9], [1.84, 7.25, 20.96], [7.35, 0.03, 21.57], [7.36, 3.72, 22.15], [2.15, 1.51, 22.24], [5.12, 5.96, 22.19], [2.28, 5.96, 22.24], [5.17, 1.47, 22.32], [3.69, 3.68, 22.83], [7.34, 5.49, 23.6], [7.31, 1.83, 23.38], [3.59, 1.8, 23.35], [3.93, 5.47, 23.69], [3.73, 0.04, 24.13], [0.44, 0.08, 24.55], [2.49, 5.14, 25.1], [5.3, 5.06, 24.73], [3.06, 2.36, 25.14], [0.24, 3.48, 25.14], [2.06, 0.01, 25.83], [1.8, 3.58, 25.99], [1.68, 4.25, 27.76], [7.28, 1.79, 45.04], [1.51, 3.54, 44.22], [7.11, 3.57, 42.91], [1.59, 1.73, 42.9], [7.09, 1.73, 41.6], [1.63, 3.57, 40.73], [7.14, 1.73, 38.8], [1.62, 3.57, 37.95], [7.14, 3.57, 36.63], [1.62, 1.73, 36.63], [7.14, 1.73, 35.31], [1.62, 3.57, 34.46], [7.27, 1.74, 32.5], [1.61, 3.52, 31.65], [7.15, 3.57, 30.29], [1.59, 1.73, 30.3], [7.0, 1.72, 29.01], [1.45, 1.84, 27.03], [3.6, 1.79, 45.04], [5.19, 3.54, 44.22], [3.43, 3.57, 42.91], [5.27, 1.73, 42.9], [3.41, 1.73, 41.6], [5.31, 3.57, 40.73], [3.46, 1.73, 38.8], [5.3, 3.57, 37.95], [3.46, 3.57, 36.63], [5.3, 1.73, 36.63], [3.46, 1.73, 35.31], [5.3, 3.57, 34.46], [3.29, 1.76, 32.51], [5.28, 3.63, 31.68], [3.44, 3.57, 30.35], [5.28, 1.73, 30.41], [3.53, 1.7, 29.06], [5.29, 3.36, 28.24], [7.28, 5.48, 45.04], [1.51, 7.22, 44.22], [7.11, 7.25, 42.91], [1.59, 5.41, 42.9], [7.09, 5.41, 41.6], [1.63, 7.26, 40.73], [7.14, 5.41, 38.8], [1.62, 7.25, 37.95], [7.14, 7.25, 36.63], [1.62, 5.41, 36.63], [7.14, 5.41, 35.31], [1.62, 7.25, 34.46], [7.04, 5.38, 32.52], [1.6, 7.3, 31.63], [7.13, 7.25, 30.32], [1.61, 5.41, 30.31], [7.17, 5.39, 29.01], [1.81, 6.97, 28.11], [3.6, 5.48, 45.04], [5.19, 7.22, 44.22], [3.43, 7.25, 42.91], [5.27, 5.41, 42.9], [3.41, 5.41, 41.6], [5.31, 7.26, 40.73], [3.46, 5.41, 38.8], [5.3, 7.25, 37.95], [3.46, 7.25, 36.63], [5.3, 5.41, 36.63], [3.46, 5.41, 35.31], [5.3, 7.25, 34.46], [3.59, 5.37, 32.53], [5.3, 7.19, 31.67], [3.46, 7.25, 30.38], [5.32, 5.41, 30.39], [3.42, 5.4, 29.01], [5.2, 0.12, 28.21]], "relaxed_positions_A": [[6.2, 1.76, 6.8], [4.04, 1.67, 8.12], [7.32, 1.8, 8.22], [0.44, 3.46, 8.69], [3.7, 3.27, 9.36], [5.98, 1.49, 9.47], [1.46, 0.63, 8.75], [6.11, 5.89, 9.3], [3.76, 0.01, 9.85], [1.92, 3.75, 10.54], [5.63, 3.79, 10.39], [5.65, 7.13, 10.49], [1.98, 0.12, 10.58], [0.13, 7.34, 11.23], [0.04, 3.69, 11.83], [2.26, 1.55, 11.7], [5.16, 5.87, 11.88], [2.34, 5.91, 11.63], [5.15, 1.34, 11.93], [3.67, 3.7, 12.45], [7.35, 5.5, 13.14], [7.35, 1.84, 13.09], [3.79, 1.86, 13.09], [3.69, 5.52, 13.14], [3.68, 0.0, 13.82], [0.0, 0.0, 14.41], [5.1, 2.26, 14.41], [2.26, 5.1, 14.41], [5.1, 5.1, 14.41], [2.26, 2.26, 14.41], [0.0, 3.68, 15.01], [5.52, 0.0, 15.72], [1.84, 0.0, 15.72], [1.84, 3.68, 15.72], [5.52, 3.68, 15.72], [3.68, 3.68, 16.42], [3.68, 0.0, 17.02], [5.94, 5.1, 17.02], [1.42, 2.26, 17.02], [5.94, 2.26, 17.02], [1.42, 5.1, 17.02], [0.0, 0.0, 17.61], [3.68, 1.84, 18.32], [3.68, 5.52, 18.32], [0.0, 5.52, 18.32], [0.0, 1.84, 18.32], [0.0, 3.68, 19.03], [3.68, 3.68, 19.62], [1.42, 5.94, 19.62], [5.94, 1.42, 19.62], [1.42, 1.42, 19.62], [5.94, 5.94, 19.62], [3.68, 0.0, 20.22], [1.83, 3.72, 20.89], [5.53, 3.74, 20.9], [5.53, 7.35, 20.9], [1.84, 7.25, 20.95], [7.35, 0.03, 21.57], [7.36, 3.72, 22.14], [2.16, 1.51, 22.25], [5.13, 5.96, 22.2], [2.28, 5.97, 22.24], [5.16, 1.46, 22.31], [3.72, 3.69, 22.85], [7.34, 5.5, 23.59], [7.3, 1.83, 23.37], [3.6, 1.82, 23.36], [3.95, 5.49, 23.7], [3.73, 0.05, 24.15], [0.43, 0.09, 24.56], [2.48, 5.14, 25.1], [5.31, 5.11, 24.76], [3.06, 2.36, 25.15], [0.24, 3.48, 25.1], [2.05, 0.02, 25.82], [1.78, 3.59, 25.98], [1.66, 4.24, 27.75], [7.27, 1.79, 44.99], [1.5, 3.54, 44.18], [7.1, 3.57, 42.86], [1.58, 1.73, 42.86], [7.08, 1.73, 41.55], [1.62, 3.57, 40.68], [7.13, 1.73, 38.75], [1.61, 3.57, 37.9], [7.13, 3.57, 36.58], [1.61, 1.73, 36.58], [7.13, 1.73, 35.26], [1.61, 3.57, 34.41], [7.23, 1.76, 32.46], [1.61, 3.54, 31.61], [7.15, 3.58, 30.25], [1.6, 1.73, 30.25], [7.02, 1.72, 28.99], [1.43, 1.84, 27.01], [3.59, 1.79, 44.99], [5.18, 3.54, 44.18], [3.42, 3.57, 42.86], [5.26, 1.73, 42.86], [3.4, 1.73, 41.55], [5.3, 3.57, 40.68], [3.45, 1.73, 38.75], [5.29, 3.57, 37.9], [3.45, 3.57, 36.58], [5.29, 1.73, 36.58], [3.45, 1.73, 35.26], [5.29, 3.57, 34.41], [3.34, 1.78, 32.47], [5.29, 3.62, 31.63], [3.44, 3.58, 30.31], [5.28, 1.74, 30.37], [3.52, 1.71, 29.03], [5.28, 3.43, 28.23], [7.27, 5.48, 44.99], [1.5, 7.22, 44.18], [7.1, 7.25, 42.86], [1.58, 5.41, 42.86], [7.08, 5.41, 41.55], [1.62, 7.26, 40.68], [7.13, 5.41, 38.75], [1.61, 7.25, 37.9], [7.13, 7.25, 36.58], [1.61, 5.41, 36.58], [7.13, 5.41, 35.26], [1.61, 7.25, 34.41], [7.1, 5.41, 32.48], [1.6, 7.29, 31.6], [7.13, 7.26, 30.29], [1.61, 5.42, 30.28], [7.17, 5.39, 28.97], [1.79, 6.99, 28.1], [3.59, 5.48, 44.99], [5.18, 7.22, 44.18], [3.42, 7.25, 42.86], [5.26, 5.41, 42.86], [3.4, 5.41, 41.55], [5.3, 7.26, 40.68], [3.45, 5.41, 38.75], [5.29, 7.25, 37.9], [3.45, 7.25, 36.58], [5.29, 5.41, 36.58], [3.45, 5.41, 35.26], [5.29, 7.25, 34.41], [3.53, 5.38, 32.49], [5.3, 7.21, 31.64], [3.46, 7.26, 30.34], [5.32, 5.41, 30.36], [3.44, 5.41, 28.98], [5.21, 0.1, 28.2]], "largest_force_eV_per_A": 0.035}, "notes_on_the_results": {"warnings": ["Ca₂Ta₂O₇'s bare levels, and so the dipole, are those of its partly filled plane, and may be far from a real surface's. So may the line-up, where the crystals hardly bond.", "The joined cell has rearranged, moving an atom of F in BiOF by 2.1 Å, and another search could end elsewhere.", "The crystals have begun to react or mix, and the values include that. These atoms have lost at least half of their shortest bonds to their own crystal, and are bonded to the other: 1 F of BiOF (from Bi to Ta).", "Alone, the slab of Ca₂Ta₂O₇ has rearranged, moving an atom of O by 1.6 Å. Its bare levels are that slab's, and the work is measured against it.", "The comparison with measurements had no search of the whole zone, and took every spin–orbit shift from r²SCAN, so it doesn't test how the edges of BiOF are found here."], "why_null": "Values of bare_ionisation_energy_eV, bare_electron_affinity_eV, work_of_separation_J_per_m2 and interface_dipole_eV that aren't known to be sound are left out."}, "run_times": ["structure search with the learned potential PET-MAD and D3 (149 atoms): 403 s on 16 vCPUs (AMD EPYC).", "r²SCAN+rVV10 potentials and edges of a bulk crystal in our DFT code, 2 runs (6 to 22 atoms): 4 to 8 s each on 16 vCPUs (AMD EPYC).", "HSE06 band edges of a bulk crystal in our DFT code (22 atoms): 15 s on 60 vCPUs (Intel Xeon).", "HSE06 band edges of a bulk crystal in our DFT code (6 atoms): 6 s on 16 vCPUs (AMD EPYC).", "r²SCAN+rVV10 relaxation of a slab in our DFT code, 3 runs (72 to 149 atoms): 51 to 297 s each on 16 vCPUs (AMD EPYC).", "r²SCAN+rVV10 single point of a slab in our DFT code, 3 runs (72 to 149 atoms): 49 to 175 s each on 16 vCPUs (AMD EPYC).", "HSE06 band edges of Ca₂Ta₂O₇, at listed points and over the zone, in our DFT code (22 atoms): 35 s on 16 vCPUs (AMD EPYC).", "HSE06 band edges of BiOF, at listed points and over the zone, in our DFT code (6 atoms): 12 s on 16 vCPUs (AMD EPYC).", "HSE06 band edges of BiOF over the zone, without and with spin–orbit coupling, each started from r²SCAN, in our DFT code (6 atoms): 38 s on 16 vCPUs (Intel Xeon)."]}